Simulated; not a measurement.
{"reaction": "Co(iPr-amd)2 + AlH3 → CoH(iPr-amd) + AlH2(iPr-amd)", "what": "Exchange of ligands in the gas: iPr-amd on Co changes places with H on the Al of AlH3.", "abbreviations": {"iPr-amd": "N,N'-diisopropylacetamidinate, C8H17N2"}, "about": "One reaction of two uncharged molecules in the gas. The first is a precursor for atomic layer or chemical vapour deposition, a fragment of one or the product of its earlier exchanges, and the other a co-reactant, etchant, by-product or radical that it may meet. Such reactions run where doses overlap, and are only analogues of those on a surface. The reaction was listed by rule, so the same pair may react faster in another way, and its molecules may never have been made. Each is taken as a monomer, though some, such as BH3 and many of Al's, dimerise. Formulas show which atoms are joined, and no multiple bonds.", "method": {"program": "PySCF 2.15.1, in Gaussian basis sets with density fitting. Elements beyond Kr have scalar-relativistic core potentials, and lighter ones no relativity.", "search": "The learned potential OrbMol-v2 searched each molecule's shapes, conformers and spins. It sought the path from random guesses with the bonds half made, and by drawing the free molecules together, and followed each saddle down on both sides. Isomers of one complex are taken to interconvert freely.", "structures": "The lowest few forms of each molecule and the lowest path's saddles were relaxed in ωB97X-D3(BJ), in def2-TZVP with def2-SVP on C and H. So were that path's intermediates, and the reactants' complex and the deepest one where the potential binds them by over 34 kJ/mol, in one whole spin. That functional also gave the harmonic vibrations (by finite differences), the dipoles, the Mayer bond orders and the Hirshfeld charges, whose free atoms are spherical, spin-restricted Hartree–Fock ones.", "energies": "Single points on those structures in def2-TZVPD, with no counterpoise correction. ωB97M-V is the main method, and each molecule has the spin that is lowest in it. Open shells are unrestricted, and so is a singlet saddle, pair's complex or molecule with a partly filled d shell, where ωB97X-D3(BJ) finds that lower. Those states were tested for stability only in that functional, from which the others start. The d⁰ molecules of Cr, Ru and Os were tested too, unless a doubt says otherwise, but are taken as open shells only where all four functionals prefer that by 8 kJ/mol or more, since exact exchange favours it. Other singlet molecules are restricted and untested. r²SCAN has no exact exchange, and usually puts barriers too low. Spin–orbit coupling is left out, but for the levels of free O, OH and halogen atoms, which are from separate first-order PBE0 runs in our DFT code.", "thermal_terms": "Ideal gases at 1 bar, of rigid rotors with unscaled harmonic vibrations, each in one conformer. The entropy of modes under about 100 cm⁻¹ is damped by Grimme's formula. All the methods share these terms.", "rates": "Transition-state theory from the free reactants over each saddle, with Eckart's tunnelling. That is in series with their meeting, as hard spheres 5 Å across, and with the products' parting, by detailed balance with such a meeting (or for a single product, with its falling apart at kT/h). They're forward rates, in the limit of high pressure, with any complex in a steady state. An error of 10 kJ/mol changes one eightfold at 300 °C. The shared entropies' error can be tenfold too, and isn't in the spread."}, "known_errors": ["Against measurements on small molecules, ωB97M-V missed three of our five marks. Its reaction enthalpies are off by 7 kJ/mol on average (8%) in 27 cases with no transition metal, which passed, and by 20 (24%) in 14 with one, which missed. Its 16 rates of abstraction are off threefold on average, which passed. Its 12 other rates are off twentyfold, and their changes between like cases by 106%, which missed. The worst are its only two of transition metals: Ti(NMe2)4 with NH3 is ten million times too slow, for no known reason, and Fe(CO)4 with H2, which changes spin, 20,000 times too fast. Its 20 activation energies are off by 7 kJ/mol (42%), which missed. In that order CCSD(T), which lacks that Ti case, is off by 6%, 16%, elevenfold, eightfold and 21%. Four more cases have no calculated rate. Nearly all the rates are of silanes and germanes, and none is of Mo, W, Ru, Rh or Ir, nor of an exchange between centres, a silylation, an addition to an oxo or a transfer of O.", "In 47 random cases with a rate, most of them small, a separate search from other random starts gave one over ten times higher in 1 (2%), by 300,000 times, and over ten times lower in 2.", "DFT refines only the potential's lowest saddle for a stage, unless that fails. "], "molecules": {"Co(iPr-amd)2": {"spin": "quartet", "reacting_bonds": ["Co–N 2.03 Å, order 0.55; summed over that group's 2 donor atoms, 1.08"], "charges_e": ["Co +0.34"], "dipole_D": 0.41, "symmetry_number": 1}, "AlH3": {"spin": "singlet", "reacting_bonds": ["Al–H 1.59 Å, order 0.95"], "charges_e": ["Al +0.49"], "dipole_D": 0.0, "symmetry_number": 6}, "CoH(iPr-amd)": {"spin": "quartet", "reacting_bonds": ["Co–H 1.60 Å, order 0.97"], "charges_e": ["Co +0.33"], "dipole_D": 4.02, "symmetry_number": 1}, "AlH2(iPr-amd)": {"spin": "singlet", "reacting_bonds": ["Al–N 1.93 Å, order 0.67; summed over that group's 2 donor atoms, 1.34"], "charges_e": ["Al +0.36"], "dipole_D": 4.57, "symmetry_number": 2}}, "reaction_enthalpy_at_298_K_kJ_mol": {"ωB97M-V": -46.7, "PW6B95-D3(BJ)": -51.8, "PBE0-D3(BJ)": -51.5, "r²SCAN-D4": -49.4, "range": "5.1 kJ/mol, 10% of their mean size", "signs": "agree"}, "of_which_zero_point_kJ_mol": 4.0, "reaction_entropy_at_298_K_J_mol_K": 43.4, "ωB97M-V_reaction_free_energy_at_1_bar_kJ_mol": {"100 °C": -63.9, "200 °C": -69.8, "300 °C": -75.9, "400 °C": -82.2}, "paths": [{"whole_spin": "quartet", "tries": 100, "path": "The lowest found. A lower one may exist.", "stages": [{"no_barrier": "On the potential the free reactants can fall together into an intermediate with both the old and the new bonds with no barrier. ωB97X-D3(BJ) single points at 19 places on that approach, from +9 to -197 kJ/mol over those molecules in their lowest spins, show none over 4 kJ/mol, though one between two of them wouldn't show, and that functional and basis tend to bind more than ωB97M-V does."}, {"no_barrier": "On the potential the free products can fall together into an intermediate with both the old and the new bonds with no barrier. ωB97X-D3(BJ) single points at 18 places on that approach, from +8 to -113 kJ/mol over those molecules in their lowest spins, show none over 4 kJ/mol, though one between two of them wouldn't show, and that functional and basis tend to bind more than ωB97M-V does."}], "lowest_complexes_found": [{"what": "the products' complex", "enthalpy_over_the_free_reactants_at_298_K_kJ_mol": {"ωB97M-V": -208.7, "PW6B95-D3(BJ)": -213.2, "PBE0-D3(BJ)": -211.8, "r²SCAN-D4": -221.7, "range": "13.0 kJ/mol, 6% of their mean size", "signs": "agree"}, "entropy_at_298_K_J_mol_K": -225.4, "parting": ["Co–N 2.06 Å, order 0.43", "Al–H 4.08 Å, order 0.00"], "forming": ["Co–H 1.60 Å, order 1.02", "Al–N 1.89 Å, order 0.79; summed over that group's 2 donor atoms, 0.82"], "other_bonds_between_the_two": ["Co–Al 2.64 Å, order 0.24", "Co–H 1.74 Å, order 0.36", "N–Al 1.91 Å, order 0.78"], "charge_on_the_first_reactants_atoms_e": 0.14, "spin_on_them": 2.83}, {"what": "an intermediate with both the old and the new bonds", "enthalpy_over_the_free_reactants_at_298_K_kJ_mol": {"ωB97M-V": -191.7, "PW6B95-D3(BJ)": -201.0, "PBE0-D3(BJ)": -200.1, "r²SCAN-D4": -207.8, "range": "16.1 kJ/mol, 8% of their mean size", "signs": "agree"}, "entropy_at_298_K_J_mol_K": -194.8, "parting": ["Co–N 2.06 Å, order 0.51", "Al–H 1.67 Å, order 0.66"], "forming": ["Co–H 1.82 Å, order 0.32", "Al–N 1.88 Å, order 0.78"], "other_bonds_between_the_two": ["Co–Al 2.45 Å, order 0.41", "Co–H 1.89 Å, order 0.27"], "charge_on_the_first_reactants_atoms_e": 0.08, "spin_on_them": 2.86}]}], "rates": {"no_saddle": "The methods enter only by the reaction's free energy, so their agreement says nothing of the rate's error.", "°C": [100, 200, 300, 400], "log10_rate_constant_cm3_per_molecule_and_s": {"hard spheres": [-9.4, -9.3, -9.3, -9.2]}, "ωB97M-V_log10_chance_per_collision": [0.0, 0.0, 0.0, 0.0], "ωB97M-V_limited_at_300_°C_by": "the reactants' meeting, so this is only a ceiling, and the need to line up can make the real rate far lower"}, "doubts": ["Some of these results are doubtful; see the notes after them."], "notes_on_the_results": {"doubts": ["A quartet complex that the potential found has no finished relaxation in DFT, and isn't listed.", "At 100 °C and 1 bar a complex's free energy in ωB97M-V is 62 kJ/mol under both the free reactants' and the products'. So once collisions have cooled it the pair can be held there, and the products may come far more slowly than this rate, which counts only free reactants."]}, "run_times": ["search over shapes, conformers and spins, with the learned potential OrbMol-v2, 3 runs (29 to 55 atoms): 82 to 891 s each on 16 vCPUs (AMD EPYC, Intel Xeon).", "a molecule's relaxations in PySCF, with no result as it passed its time limit: 60,004 s on 32 vCPUs (AMD EPYC).", "ωB97X-D3(BJ) relaxations and vibrations, and single points in four functionals, in PySCF (55 atoms): 43,098 s on 60 vCPUs (AMD EPYC).", "search over shapes, conformers and spins, with the learned potential OrbMol-v2 (4 atoms): 13 s on 4 vCPUs (Intel Xeon).", "ωB97X-D3(BJ) relaxations and vibrations, and single points in four functionals, in PySCF (4 atoms): 15 s on 4 vCPUs (AMD EPYC).", "ωB97X-D3(BJ) relaxations and vibrations, and single points in four functionals, in PySCF, 2 runs (29 to 30 atoms): 1,450 to 7,600 s each on 16 vCPUs (AMD EPYC).", "search for a reaction's path, with the learned potential OrbMol-v2 (59 atoms): 7,970 s on 16 vCPUs (AMD EPYC).", "ωB97X-D3(BJ) single points along a path, in PySCF, 2 runs (59 atoms): 26,003 to 30,598 s each on 32 vCPUs (AMD EPYC, Intel Xeon).", "a complex's relaxation in PySCF, with no result as it passed its time limit, 3 runs: 60,004 s each on 32 vCPUs (AMD EPYC).", "ωB97X-D3(BJ) relaxation of a complex, its vibrations, and single points in four functionals, in PySCF, 2 runs (59 atoms): 36,916 to 51,809 s each on 60 vCPUs (AMD EPYC).", "a complex's relaxation in PySCF, with no result as it passed its time limit: 60,004 s on 60 vCPUs (AMD EPYC)."]}